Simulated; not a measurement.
{"formula": "Li2PaF7", "space_group": "C2/c", "property": "effective masses", "method": {"name": "r²SCAN without spin–orbit coupling or phonons, as the bare bands' conductivity masses, averaged over each edge's carriers at 300 K", "program": "The DFT code and BoltzTraP2 26.3.1"}, "notes": ["A carrier's mass is the harmonic mean over directions.", "The distance to the next band is the least at one k-point, among the states within 0.1 eV of the edge.", "A density-of-states mass gives the effective density of states at 300 K, and can lie under the conductivity mass where a band isn't parabolic.", "Values are capped at 50 mₑ. A heavier mass is only rough, and the interpolation's noise can make it far too light.", "In reality an actinide's 5f bands are much changed by spin–orbit coupling and by correlation, which are left out, so the figures for any edge that is made of them are only a rough guide.", "Coordinates of k are in the reciprocal axes of the conventional cell.", "The remaining notes are on the crystal's structure and ground state.", "Few compounds of Pa have been made, so a missing competing phase is likelier than usual.", "Where empty 5f levels set the gap, that in r²SCAN can be far narrower than a hybrid functional's, and we haven't tested it against measurement.", "With spin–orbit coupling a gap in r²SCAN is usually too narrow, so it needn't be nearer the real one than the gap without."], "caution": "Some of these results are doubtful; see the notes after them.", "values": {"electron_mass_mₑ": "over 50", "electron_masses_by_direction_mₑ": {"at 11° from c": 39, "at 11° from the normal to the bc plane": "over 50", "along b": "over 50"}, "electron_density_of_states_mass_mₑ": 43, "effective_density_of_conduction_states_at_300_K_per_cm3": 7e+21, "conduction_bottom_at": "near k = (0.02, 0, −0.35)", "distance_to_the_next_conduction_band_eV": 0.0, "hole_mass_mₑ": 17, "hole_masses_by_direction_mₑ": {"normal to the bc plane": 12, "along b": 18, "along c": 26}, "hole_density_of_states_mass_mₑ": 23, "effective_density_of_valence_states_at_300_K_per_cm3": 2.8e+21, "valence_top_at": "near k = (0.31, 0, 0.29)", "distance_to_the_next_valence_band_eV": 0.0}, "structure": {"cell": {"a": 11.803, "b": 5.819, "c": 7.994, "beta": 120.7}, "sites": [["Li", "8f", 0.1893, 0.1268, 0.297], ["Pa", "4e", 0, 0.6373, 0.25], ["F", "4e", 0, 0.0048, 0.25], ["F", "8f", 0.0614, 0.3041, 0.0527], ["F", "8f", 0.1575, 0.3945, 0.4177], ["F", "8f", 0.1799, 0.2318, 0.7625]], "relaxed_in": "r²SCAN", "starting_structure": "a guess, made by putting other elements into another crystal's structure, and relaxing or resizing it with learned potentials"}, "ground_state": {"method": "r²SCAN", "program": "dft", "energy_above_hull_meV_per_atom": 10, "magnetic_order": "none"}, "notes_on_the_results": {"notes": ["The conduction band comes within 0.02 eV of its bottom at a point near k = (0.31, 0, 0.29) too.", "Electrons, whose edge lies at a point near k = (0.02, 0, −0.35): 39.4 mₑ at 11° from c, 100 at 11° from the normal to the bc plane and 490 along b, with a harmonic mean of 81. Their band comes within 0.02 eV of that edge at a point near k = (0.31, 0, 0.29), where the gap counts as direct. Their density-of-states mass, with all bands and valleys, is 42.9 mₑ. At the edge's own wavevector, the next band lies 0.02 eV higher. Among the states within 0.1 eV of the edge, that vertical distance falls to zero."], "on_the_method": {"known_error": "We have no test on bands as narrow as its electrons' and holes', whose masses depend strongly on the functional, and whose real carriers often hop as small polarons."}}, "run_times": {"this_property": ["r²SCAN single point with band energies, 5 runs (20 atoms, 45 k-points): from 9 s (bands at 54 k-points) to 75 s (bands at 320 k-points) on 16 vCPUs (Intel Xeon), summing to 2.3 min.", "r²SCAN single point with band energies (20 atoms, 45 k-points, bands at 2 k-points): 18 s on 4 vCPUs (Intel Xeon).", "BoltzTraP2, band interpolation and Boltzmann transport (20 atoms, 22 bands, 378 irreducible k-points): 11 s on 4 vCPUs (AMD EPYC).", "Together these used 39 vCPU-minutes."]}}